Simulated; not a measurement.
{"material": "F-43m GaP(111)B on P-3m1 Tm₂O₂S(0001)", "family": "junctions of semiconductors and insulators", "design": {"substrate": "Tm2O2S", "film": "GaP", "fit": 1}, "method": "One abrupt interface between two stoichiometric slabs in vacuum, at 0 K, with the film strained to the substrate. Indices are on the axes of each space group's standard setting. Each crystal was relaxed beforehand in r²SCAN+rVV10 in VASP. The learned potential PET-MAD ranked its faces and endings, and with D3 chose the arrangement, and but for magnetic metals and some other magnets set the film's thinning and inner displacements and each slab's far face, which DFT holds as they are. r²SCAN+rVV10 in our DFT code (PAW, 480 eV, dipole correction) relaxed up to 6 Å on each side of the interface, and the same atoms of each slab alone, for up to three pairs of endings. The values are those of the pair with the highest work of separation less the cost of its two cuts, which is the potential's less what the bare slabs gain in DFT. Band edges are those of the unstrained bulk crystals in HSE06, plus any spin–orbit shift from r²SCAN in VASP, lined up by the atoms' potentials in each slab's middle, and followed to the interface along any field there.", "check_against_measurements": {"summary": "The valence offsets were compared with published measurements on 103 pairs, whatever face was measured, and the conduction offsets on 40, many of them derived from measured gaps. They were 0.91 and 0.93 eV off (root mean square). Half of the valence offsets were within 0.38 eV, but 19 missed by over 1 eV, and the worst by 3.9 eV. Sorted afterwards, those with a face that is said to be made neutral by a partly filled plane, or with a warning of a field, did no better than predicting no change, and those with a gap of over 6 eV were about 1.2 eV off. The work and the dipole are unchecked. About a fifth of the library was added after this comparison: most of its magnets, ordered alloys and semimetals, every crystal of over 24 atoms, and those with Pr, Nd or a noble gas.", "properties": {"valence offset": {"bar": "missed, with a mean error in a change of 0.92 eV, against a bar of 0.35 and 1.76 for predicting no change", "least_change_taken_as_resolved": "0.95 eV"}, "conduction offset": {"bar": "missed, with a mean error in a change of 0.70 eV, against a bar of 0.35 and 1.42 for predicting no change", "least_change_taken_as_resolved": "0.95 eV"}}}, "known_limit": "Where our DFT code holds a lanthanide's 4f shell in the core, it uses pslibrary's PAW files with an added f projector. That projector was set by agreement with VASP, so a repeat in VASP isn't wholly independent. Our DFT code often warns that a k-mesh, which is shifted off Γ, lacks the crystal's symmetry. For 107 bulk crystals with that warning, the HSE06 gaps were within 0.1 eV of VASP's. Its effect on the slabs is untested.", "warnings": ["The 4f electrons of Tm are held in the core, as for a trivalent atom, by pslibrary's PAW files with an added f projector that was set by agreement with VASP.", "Nothing tests how far the two crystals would react in time, or whether this interface could be grown. Other faces, endings or oxygen contents can give very different values."], "caution": "Some of these results are doubtful; see the notes after them.", "substrate": {"formula": "Tm2O2S", "space_group": "P-3m1", "lattice_lengths_A": [3.705, 3.705, 6.474], "face": "(0001)", "cells_in_the_ending": 1, "outer_planes_before_relaxing": "O, Tm at 0.6 Å, S at 2.4 Å", "on_the_relaxed_bare_face": "each element's outermost atom lies at a depth of 0.0 Å for O, 0.6 Å for Tm and 2.4 Å for S", "hse06_gap_eV": 4.13, "r2scan_rvv10_gap_without_spin_orbit_coupling_eV": 3.45, "spin_orbit_coupling_included": true, "bare_ionisation_energy_eV": 5.89, "bare_electron_affinity_eV": 1.76}, "film": {"formula": "GaP", "space_group": "F-43m", "lattice_lengths_A": [5.434, 5.434, 5.434], "face": "(111)B", "cells_in_the_ending": 4, "outer_planes_before_relaxing": "Ga, P₄ at 2.4 Å", "on_the_relaxed_bare_face": "each element's outermost atom lies at a depth of 0.0 Å for Ga and 1.0 Å for P", "note": "The lattice lengths are the unstrained crystal's, and the bare levels the strained film's.", "hse06_gap_eV": 2.21, "r2scan_rvv10_gap_without_spin_orbit_coupling_eV": 1.79, "spin_orbit_coupling_included": true, "bare_ionisation_energy_eV": 5.0, "bare_electron_affinity_eV": 2.79}, "fit": "4 cells of GaP(111)B on 4 of Tm₂O₂S(0001), with [01-1] along [11-20], in 47.6 Å² and 124 atoms; the film is strained by −3.6% and −3.6% in the plane and +1.8% along its normal", "values": {"valence_offset_eV": 1.32, "conduction_offset_eV": -0.6, "work_of_separation_J_per_m2": 1.03, "shortest_distance_across_A": 1.85, "interface_dipole_eV": 0.43, "alignment": "straddling (type I), with the lower conduction edge in GaP and the higher valence edge in GaP"}, "standard_errors": {}, "definitions": {"valence_offset_eV": "The film's valence edge less the substrate's.", "conduction_offset_eV": "The film's conduction edge less the substrate's.", "work_of_separation_J_per_m2": "The energy to part the interface into two relaxed slabs, with the film still strained.", "shortest_distance_across_A": "The shortest distance between an atom of the substrate and one of the film.", "interface_dipole_eV": "How far joining raises the film's levels against the substrate's, from where a common vacuum level puts them."}, "search": ["the learned potential PET-MAD, with D3's dispersion, relaxed 32 placings of 2 pairs of endings, and has a work of separation of 1.05 J/m² for this one", "Tm₂O₂S ends, before relaxing and in one cell of its face, in O, Tm at 0.6 Å, S at 2.4 Å", "GaP(111)B is made neutral by a partly filled outer plane, and ends, before relaxing and in 4 cells of its face, in Ga, P₄ at 2.4 Å", "the potential has no spin, and was given Y in place of Tm"], "other_endings": ["in the same DFT with GaP ending in P₃, Ga₄ at 0.8 Å, which ranks 0.60 J/m² behind: valence offset −0.28 eV, conduction offset −2.20 eV, dipole +0.30 eV and work of separation 0.52 J/m², with a bare ionisation energy of 6.48 eV for GaP and P–Tm nearest across (its joined cell's furthest atom, of Ga, moved 0.38 Å; less sure, for a field in a slab, next to no gap in the joined cell and states deep in a bare slab's gap)"], "bonding": "shortest distance across 1.85 Å (Ga–O, the film's atom first); contacts within 1.17 times their covalent radii and 0.7 Å of both atoms' shortest: Ga–O 2.1 per nm² at 1.85 Å, P–Tm 2.1 per nm² at 3.11 Å", "structure": {"cell_A": [[7.411, 0.0, 0.0], [-3.705, 6.418, 0.0], [0.0, 0.0, 57.6]], "symbols": "O Tm S Tm O O Tm S Tm O O Tm S Tm O O Tm S Tm O O Tm S Tm O O Tm S Tm O O Tm S Tm O O Tm S Tm O O Tm S Tm O O Tm S Tm O O Tm S Tm O O Tm S Tm O Ga Ga Ga P P P P Ga Ga Ga Ga P P P P Ga Ga Ga Ga P P P P Ga Ga Ga Ga P P P P Ga Ga Ga Ga P P P P Ga Ga Ga Ga P P P P Ga Ga Ga Ga P P P P Ga Ga Ga Ga P P P P Ga", "substrate_atoms": 60, "positions_from_the_learned_potential_A": [[-0.0, 2.14, 6.97], [1.85, 1.07, 7.59], [7.41, 0.0, 9.49], [-0.0, 2.14, 11.38], [1.85, 1.07, 12.0], [0.0, 2.14, 13.67], [1.85, 1.07, 14.24], [0.0, 0.0, 16.07], [0.0, 2.14, 17.91], [1.85, 1.07, 18.47], [-0.0, 2.14, 20.23], [1.85, 1.07, 20.82], [3.69, 6.41, 22.72], [-0.07, 2.18, 24.53], [1.86, 1.07, 25.15], [-1.85, 5.35, 6.97], [-0.0, 4.28, 7.59], [5.56, 3.21, 9.49], [-1.86, 5.35, 11.38], [0.0, 4.28, 12.0], [-1.85, 5.35, 13.67], [0.0, 4.28, 14.24], [-1.85, 3.21, 16.07], [-1.85, 5.35, 17.91], [0.0, 4.28, 18.47], [-1.85, 5.35, 20.23], [0.01, 4.28, 20.79], [-1.85, 3.21, 22.67], [-1.85, 5.27, 24.52], [-0.04, 4.26, 25.15], [3.7, 2.14, 6.97], [5.56, 1.07, 7.59], [3.7, 0.0, 9.49], [3.7, 2.14, 11.38], [5.56, 1.07, 12.0], [3.71, 2.14, 13.67], [5.56, 1.07, 14.24], [3.71, 0.0, 16.07], [3.71, 2.14, 17.91], [5.56, 1.07, 18.47], [3.71, 2.14, 20.23], [5.56, 1.06, 20.8], [0.01, 6.41, 22.71], [3.78, 2.18, 24.51], [5.56, 1.12, 25.15], [1.85, 5.35, 6.97], [3.7, 4.28, 7.59], [1.85, 3.21, 9.49], [1.85, 5.35, 11.38], [3.71, 4.28, 12.0], [1.85, 5.35, 13.67], [3.71, 4.28, 14.24], [1.85, 3.21, 16.07], [1.85, 5.35, 17.91], [3.71, 4.28, 18.47], [1.85, 5.35, 20.22], [3.7, 4.28, 20.8], [1.85, 3.22, 22.71], [1.86, 5.35, 24.78], [3.75, 4.26, 25.15], [3.71, 4.13, 50.63], [2.0, 1.16, 50.63], [5.42, 1.16, 50.63], [0.0, 6.12, 50.51], [-1.58, 3.38, 50.51], [1.59, 3.38, 50.51], [0.01, 0.01, 50.42], [-1.84, 3.23, 48.13], [0.0, 6.42, 48.13], [0.0, 0.01, 48.02], [1.84, 3.23, 48.13], [1.85, 5.36, 47.23], [0.0, 2.16, 47.23], [3.71, 2.15, 47.27], [-1.84, 5.36, 47.23], [0.0, 2.15, 44.9], [1.86, 5.36, 44.9], [-1.85, 5.36, 44.9], [3.71, 2.15, 44.9], [3.71, 4.29, 44.06], [1.86, 1.08, 44.06], [5.56, 1.08, 44.06], [0.0, 4.29, 44.06], [1.86, 1.08, 41.71], [3.71, 4.29, 41.71], [0.0, 4.29, 41.71], [5.56, 1.08, 41.71], [-1.85, 3.22, 40.86], [3.71, 0.01, 40.86], [0.0, 0.01, 40.86], [1.86, 3.22, 40.86], [3.71, 0.01, 38.52], [-1.85, 3.22, 38.52], [1.86, 3.22, 38.52], [0.0, 0.01, 38.52], [0.0, 2.15, 37.67], [1.86, 5.36, 37.67], [-1.85, 5.36, 37.67], [3.71, 2.15, 37.67], [1.86, 5.36, 35.32], [0.0, 2.15, 35.32], [3.71, 2.15, 35.32], [-1.85, 5.36, 35.32], [1.86, 1.08, 34.48], [3.71, 4.29, 34.48], [0.0, 4.29, 34.48], [5.56, 1.08, 34.48], [3.75, 4.26, 32.12], [1.86, 1.08, 32.13], [5.56, 1.12, 32.12], [-0.03, 4.26, 32.12], [0.02, 6.42, 31.36], [-1.85, 3.21, 31.11], [1.86, 3.23, 31.35], [3.7, 6.42, 31.35], [-1.84, 3.21, 28.61], [0.12, 6.36, 29.04], [3.6, 6.36, 29.03], [1.86, 3.34, 29.04], [1.86, 5.35, 27.93], [0.1, 2.09, 28.08], [3.62, 2.09, 28.1], [-1.85, 5.46, 28.09], [1.87, 1.08, 26.98]], "relaxed_positions_A": [[-0.0, 2.14, 6.97], [1.85, 1.07, 7.59], [7.41, 0.0, 9.49], [-0.0, 2.14, 11.38], [1.85, 1.07, 12.0], [0.0, 2.14, 13.67], [1.85, 1.07, 14.24], [0.0, 0.0, 16.07], [0.0, 2.14, 17.91], [1.85, 1.07, 18.47], [-0.0, 2.14, 20.15], [1.85, 1.07, 20.73], [3.7, 6.41, 22.57], [-0.07, 2.18, 24.35], [1.86, 1.07, 24.93], [-1.85, 5.35, 6.97], [-0.0, 4.28, 7.59], [5.56, 3.21, 9.49], [-1.86, 5.35, 11.38], [0.0, 4.28, 12.0], [-1.85, 5.35, 13.67], [0.0, 4.28, 14.24], [-1.85, 3.21, 16.07], [-1.85, 5.35, 17.91], [0.0, 4.28, 18.47], [-1.85, 5.35, 20.15], [0.01, 4.28, 20.71], [-1.85, 3.21, 22.53], [-1.85, 5.26, 24.35], [-0.04, 4.26, 24.94], [3.7, 2.14, 6.97], [5.56, 1.07, 7.59], [3.7, 0.0, 9.49], [3.7, 2.14, 11.38], [5.56, 1.07, 12.0], [3.71, 2.14, 13.67], [5.56, 1.07, 14.24], [3.71, 0.0, 16.07], [3.71, 2.14, 17.91], [5.56, 1.07, 18.47], [3.71, 2.14, 20.15], [5.56, 1.06, 20.71], [0.01, 6.41, 22.57], [3.78, 2.18, 24.35], [5.56, 1.12, 24.94], [1.85, 5.35, 6.97], [3.7, 4.28, 7.59], [1.85, 3.21, 9.49], [1.85, 5.35, 11.38], [3.71, 4.28, 12.0], [1.85, 5.35, 13.67], [3.71, 4.28, 14.24], [1.85, 3.21, 16.07], [1.85, 5.35, 17.91], [3.71, 4.28, 18.47], [1.85, 5.35, 20.14], [3.7, 4.28, 20.71], [1.85, 3.22, 22.57], [1.85, 5.35, 24.6], [3.75, 4.26, 24.94], [3.71, 4.13, 50.46], [2.0, 1.16, 50.46], [5.42, 1.15, 50.46], [0.0, 6.11, 50.34], [-1.58, 3.37, 50.34], [1.59, 3.37, 50.34], [0.01, 0.01, 50.25], [-1.84, 3.22, 47.96], [0.0, 6.41, 47.96], [0.0, 0.01, 47.86], [1.84, 3.22, 47.96], [1.85, 5.35, 47.06], [0.0, 2.16, 47.06], [3.71, 2.14, 47.1], [-1.84, 5.35, 47.06], [0.0, 2.14, 44.74], [1.86, 5.35, 44.74], [-1.85, 5.35, 44.74], [3.71, 2.14, 44.74], [3.71, 4.28, 43.89], [1.86, 1.07, 43.89], [5.56, 1.07, 43.89], [0.0, 4.28, 43.89], [1.86, 1.07, 41.54], [3.71, 4.28, 41.54], [0.0, 4.28, 41.54], [5.56, 1.07, 41.54], [-1.85, 3.21, 40.7], [3.71, 0.0, 40.7], [0.0, 0.0, 40.7], [1.86, 3.21, 40.7], [3.71, 0.0, 38.35], [-1.85, 3.21, 38.35], [1.86, 3.21, 38.35], [0.0, 0.0, 38.35], [0.0, 2.14, 37.5], [1.86, 5.35, 37.5], [-1.85, 5.35, 37.5], [3.71, 2.14, 37.5], [1.86, 5.35, 35.15], [0.0, 2.14, 35.15], [3.71, 2.14, 35.15], [-1.85, 5.35, 35.15], [1.86, 1.07, 34.31], [3.71, 4.28, 34.31], [0.0, 4.28, 34.31], [5.56, 1.07, 34.31], [3.74, 4.27, 31.96], [1.86, 1.07, 31.96], [5.56, 1.11, 31.96], [-0.02, 4.27, 31.96], [0.02, 6.41, 31.17], [-1.85, 3.21, 30.96], [1.86, 3.23, 31.17], [3.7, 6.41, 31.16], [-1.85, 3.21, 28.5], [0.11, 6.36, 28.85], [3.6, 6.36, 28.85], [1.86, 3.33, 28.85], [1.86, 5.35, 27.72], [0.09, 2.09, 27.9], [3.63, 2.09, 27.9], [-1.85, 5.44, 27.9], [1.86, 1.07, 26.78]], "largest_force_eV_per_A": 0.054}, "notes_on_the_results": {"warnings": ["The slab of Tm₂O₂S carries a field, by which its levels are put 0.16 eV higher at the interface than in its middle. The values are less sure for that.", "Alone, the slab of GaP has states deep in its gap, as a face that isn't fully reconstructed does. Its bare levels, the dipole and the work may therefore be far from a real surface's, and so may the line-up where the crystals hardly bond.", "The joined cell has rearranged, moving an atom of Ga in GaP by 2.5 Å, and another search could end elsewhere.", "Alone, the slab of GaP has rearranged, moving an atom of Ga by 2.4 Å, much as in the joined cell. Its bare levels are that slab's, and the work is measured against it."]}, "run_times": ["structure search with the learned potential PET-MAD and D3 (124 atoms): 310 s on 16 vCPUs (AMD EPYC).", "r²SCAN+rVV10 potentials and edges of a bulk crystal in our DFT code, 2 runs (2 to 5 atoms): 3 to 8 s each on 16 vCPUs (AMD EPYC, Intel Xeon).", "HSE06 band edges of a bulk crystal in our DFT code (5 atoms): 21 s on 16 vCPUs (AMD EPYC).", "HSE06 band edges of a bulk crystal in our DFT code (2 atoms): 8 s on 16 vCPUs (Intel Xeon).", "r²SCAN+rVV10 relaxation of a slab in our DFT code, 5 runs (60 to 124 atoms): 76 to 1,009 s each on 16 vCPUs (AMD EPYC, Intel Xeon).", "r²SCAN+rVV10 single point of a slab in our DFT code, 5 runs (60 to 124 atoms): 19 to 260 s each on 16 vCPUs (AMD EPYC, Intel Xeon)."]}